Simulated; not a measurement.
{"material": "ZrMo2", "structure_type": "space group Fd-3m", "space_group": "Fd-3m (227)", "method": "Plane-wave PAW DFT, on a perfect, fully ordered crystal. r²SCAN, PBEsol and RPBE each relaxed it at 0 K within its space group, and searched its primitive cell for a lower electronic or magnetic state. Each keeps its own lattice. The main method is r²SCAN, whose lattice and moments any further method takes, with no such search. Spin–orbit coupling is left out unless it's named. The values are thermal means at 295 K over the interpolated bands' Fermi surface, of both spins. ρλ is the resistivity times the mean free path if every state has the same path, and at equal specularity and reflection a lower one usually means that walls and grain boundaries cost less. Its mean is that of the mean conductivity. The ballistic conductance is per area of the named plane. Sheets are counted in the double-zone scheme where the space group sticks bands together. A separate HSE06 run did search for a lower state, and the doubts give its result. These values have no lab check of their own.", "conventional_cell_by_method": {"r²SCAN": {"a_A": 7.5942}, "PBEsol": {"a_A": 7.532}, "RPBE": {"a_A": 7.6501}}, "primitive_cell_in_r²SCAN": {"vectors_A": [[0.0, 3.7971, 3.7971], [3.7971, 0.0, 3.7971], [3.7971, 3.7971, 0.0]], "fractional_sites": [["Zr", 0.75, 0.75, 0.75], ["Zr", 0.5, 0.5, 0.5], ["Mo", 0.125, 0.125, 0.125], ["Mo", 0.125, 0.125, 0.625], ["Mo", 0.125, 0.625, 0.125], ["Mo", 0.625, 0.125, 0.125]]}, "by_method": {"r²SCAN": {"rho_lambda_1e-16_ohm_m2": 12.0, "ballistic_conductance_1e15_S_m2": {"(001)": 0.621, "(110)": 0.627, "(111)": 0.61, "mean over all planes": 0.624}, "area_of_both_spins_per_A2": 25.5, "mean_speed_1e5_m_s": 6.37, "states_per_eV_and_atom": 0.501}, "PBEsol": {"rho_lambda_1e-16_ohm_m2": 11.4, "ballistic_conductance_1e15_S_m2": {"(001)": 0.655, "(110)": 0.66, "(111)": 0.64, "mean over all planes": 0.657}, "area_of_both_spins_per_A2": 26.8, "mean_speed_1e5_m_s": 6.13, "states_per_eV_and_atom": 0.529}, "RPBE": {"rho_lambda_1e-16_ohm_m2": 12.1, "ballistic_conductance_1e15_S_m2": {"(001)": 0.618, "(110)": 0.623, "(111)": 0.606, "mean over all planes": 0.621}, "area_of_both_spins_per_A2": 25.3, "mean_speed_1e5_m_s": 5.89, "states_per_eV_and_atom": 0.548}, "r²SCAN with spin–orbit coupling": {"rho_lambda_1e-16_ohm_m2": 12.0, "ballistic_conductance_1e15_S_m2": {"(001)": 0.62, "(110)": 0.627, "(111)": 0.61, "mean over all planes": 0.624}, "area_of_both_spins_per_A2": 25.4, "mean_speed_1e5_m_s": 6.33, "states_per_eV_and_atom": 0.503}, "LAK": {"rho_lambda_1e-16_ohm_m2": 12.3, "ballistic_conductance_1e15_S_m2": {"(001)": 0.607, "(110)": 0.614, "(111)": 0.599, "mean over all planes": 0.612}, "area_of_both_spins_per_A2": 24.9, "mean_speed_1e5_m_s": 6.47, "states_per_eV_and_atom": 0.487}, "TASK": {"rho_lambda_1e-16_ohm_m2": 12.0, "ballistic_conductance_1e15_S_m2": {"(001)": 0.621, "(110)": 0.626, "(111)": 0.609, "mean over all planes": 0.624}, "area_of_both_spins_per_A2": 25.4, "mean_speed_1e5_m_s": 6.78, "states_per_eV_and_atom": 0.469}, "HSE06": {"rho_lambda_1e-16_ohm_m2": 12.9, "ballistic_conductance_1e15_S_m2": {"(001)": 0.576, "(110)": 0.583, "(111)": 0.571, "mean over all planes": 0.581}, "area_of_both_spins_per_A2": 23.7, "mean_speed_1e5_m_s": 7.39, "states_per_eV_and_atom": 0.407}}, "mean_rho_lambda": {"range_across_methods_as_percent_of_their_mean": 12.0, "over_copper's_in_the_same_functional": {"r²SCAN": 1.83, "PBEsol": 1.75, "RPBE": 1.74, "r²SCAN with spin–orbit coupling": 1.83, "LAK": 1.86, "TASK": 1.83, "HSE06": 1.96}}, "sheets_in_r²SCAN_at_0_K_with_at_least_1_percent_of_the_area": [{"copies": 1, "form": "open", "percent_of_the_area": 36.0, "mean_speed_1e5_m_s": 5.7}, {"copies": 1, "form": "closed, around holes", "percent_of_the_area": 28.0, "mean_speed_1e5_m_s": 9.43}, {"copies": 1, "form": "open", "percent_of_the_area": 20.0, "mean_speed_1e5_m_s": 5.33}, {"copies": 1, "form": "closed, around holes", "percent_of_the_area": 6.9, "mean_speed_1e5_m_s": 2.97}, {"copies": 1, "form": "closed, around holes", "percent_of_the_area": 5.7, "mean_speed_1e5_m_s": 3.8}, {"copies": 1, "form": "closed, around holes", "percent_of_the_area": 3.5, "mean_speed_1e5_m_s": 4.76}], "percent_of_the_projected_states_within_0.1_eV_of_the_Fermi_level_in_r²SCAN": {"Zr s": 1, "Zr p": 2, "Zr d": 30, "Mo s": 8, "Mo p": 6, "Mo d": 54}, "notes_on_the_results": {"doubts": ["In HSE06 the program warned of a possible lower state, with a gap or unpaired spins, though true metals can get that warning too. A search of the primitive cell found none."]}, "run_times": ["r²SCAN relaxation of the crystal, with a search for lower electronic states, in the DFT code (6 atoms): 35 s on 32 vCPUs (AMD EPYC).", "PBEsol relaxation of the crystal, with a search for lower electronic states, in the DFT code (6 atoms): 19 s on 32 vCPUs (AMD EPYC).", "RPBE relaxation of the crystal, with a search for lower electronic states, in the DFT code (6 atoms): 20 s on 32 vCPUs (AMD EPYC).", "r²SCAN Fermi surface, in the DFT code (6 atoms): 18 s on 16 vCPUs (Intel Xeon).", "PBEsol Fermi surface, in the DFT code (6 atoms): 12 s on 16 vCPUs (Intel Xeon).", "RPBE Fermi surface, in the DFT code (6 atoms): 12 s on 16 vCPUs (Intel Xeon Platinum 8488C).", "r²SCAN with spin–orbit coupling Fermi surface, in the DFT code (6 atoms): 27 s on 16 vCPUs (Intel Xeon).", "LAK Fermi surface, in the DFT code (6 atoms): 13 s on 16 vCPUs (Intel Xeon 6975P-C).", "TASK Fermi surface, in the DFT code (6 atoms): 13 s on 16 vCPUs (AMD EPYC).", "HSE06 Fermi surface, in the DFT code (6 atoms): 47 s on 16 vCPUs (AMD EPYC 9755).", "HSE06 Fermi surface after a search for lower electronic states, in the DFT code (6 atoms): 144 s on 16 vCPUs (AMD EPYC)."]}